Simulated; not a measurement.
{"film": "amorphous InGaZnO₄ of low density (4.75 g/cm³)", "defect": "one added F", "series": "Added F atoms in amorphous InGaZnO₄ of low density (4.75 g/cm³), from site to site", "method": "Plane-wave PAW DFT in our DFT code, at the one k-point (¼, ¼, ¼) and at the film's own fixed lattice. r²SCAN found the structures, with the middle of a smooth cutoff at 330 eV in the searches and then at 540 eV. HSE06, DD-PBE0 and HISS are single points at those structures, at 510 eV. DD-PBE0 has 1/ε∞ = 0.337 of exact exchange, by the film's calculated ε∞, and HISS is a double range-separated hybrid. An even number of electrons was relaxed without spin, and then tested for a lower magnetic state in r²SCAN, but not in the hybrids. \"HSE06, relaxed\" is no single point, but has each structure converged again in HSE06. At each charge DFT relaxed starting structures about the site. Where a first round of those gave a form of the wanted sort, with an even number of electrons, a learned potential proposed more. The lowest form of that sort was taken, which needn't be the lowest in the cell. Where hops were searched, it then settled, step by step, into any lower minimum that it reaches with its charge kept, either over less than 0.2 eV or, if that minimum is no hop away, by a way no higher than its lowest hop. The film wasn't annealed about it. Only the ion F⁻ was searched, between the film's atoms or in the place of an O that it pushes out. The first starts lay within about 3.5 Å of the chosen O, and were followed wherever they relaxed to. A hop moves the defect by over 1.5 Å, or changes which anions are bonded to each other. It keeps its charge all the way, and in r²SCAN has a barrier back of at least 0.15 eV. Ways on which the charge leaves for a band weren't aimed at, and don't count. A move of under 2.5 Å counts only if the ion both loses a metal and gains one. Changing places with an O was hardly searched. A hop may only cross the void that it's in, and leaving that can take several times as much, so the lowest doesn't show how mobile it is. A hop's barrier is r²SCAN's highest saddle over the start, with no zero-point energy or correction for images. Where it has several, those within 0.1 eV of that one were tested too, and some lower ones, as where its prefactor is large. Its rate adds the waiting time over any of them that lengthens the wait by a quarter or more in some method. An untested one may still be the slowest. A rate is along that one way, and counts no time in any minimum but the start. A hop's end may fall further. A single hop may be undone, so these aren't the activation energies of diffusion. Climbing-image nudged elastic bands (NEBs) ran towards the likeliest neighbouring minima. A saddle was sought at each hump, and any that converged was relaxed down both sides, until saddles, or NEBs with no hump, joined the two ends, or a few rounds had run. The lowest hops found are given, with each sort of end in turn. Rates are from harmonic transition-state theory with quantum modes and no thermal expansion, times Skodje and Truhlar's tunnelling factor for a parabolic barrier. A prefactor is one saddle's rate divided by exp(−barrier/kT), so it includes the zero-point energy, which the barrier leaves out. Every method's rate has r²SCAN's prefactor, in which any other mode within 15 cm⁻¹ of zero counts as 15. The modes are the whole cell's, at the lower cutoff. Structures and charges are r²SCAN's. A way that was still unjoined after a few rounds of NEBs was dropped, unless those put it under every joined hop, in which case more were run. In, Ga and Zn count as bonded to O, F or N within 2.65, 2.35 and 2.5 Å, and to Cl within 0.35 more. Two anions are bonded within 2.1 Å, or 2.3 with Cl. A metal's count of O leaves out an added O₂. Its bond to O is broken or made if it passes that length by 0.15 Å on both sides.", "film's_making": "The film is modelled by 8 cubic, periodic and stoichiometric cells of 168 atoms, with no surface and no hydrogen of their own. A learned potential cooled each from a melt, at 10 K/ps from 1,900 to 700 K, in a swollen box that it then released, which left it less dense, with wider voids. r²SCAN relaxed the cells to zero pressure, though a cube keeps a shear stress of about 1 GPa, and aged them: it put a vacancy (neutral, and +2) or a proton at each O, or a hydride beside each metal atom, relaxed, undid that and relaxed again, and kept any form that was over 0.04 eV lower with no O–O or metal–metal bond. A wider search can still find lower ones. A sputtered or ALD film isn't made so, and its structure may differ.", "known_errors": "At 14 sites of seven such defects in two compositions, r²SCAN's search was repeated with about twice the starts and paths. Two, of F and Cl in an O's place, found lower starts and hadn't ended. Of the others' 14 lowest barriers, eight stayed within 0.05 eV, and six fell, by 3 to 23%, so a lower hop is often missed. Converged again in cells four times as large, in r²SCAN at the lower cutoff, 13 barriers moved by 0.06 eV (root mean square; 4% of their mean), and one of them by about 20%. Another, which moves 26 atoms, didn't converge there. At the same structures, 94 r²SCAN barriers, none of them O₂'s, differed in VASP by 0.05 eV (root mean square; 4% of their mean), and the oxide ion's by 9%. Against the RPA at the same structures, 131 barriers of F, Cl, N₂ and the oxide ion differed by 8% in r²SCAN, 4% in HSE06, 5% in DD-PBE0 and 14% in HISS (root mean squares, over their mean of 1.3 eV). These defects' prefactors weren't tested, and nor was the harmonic approximation.", "lab_check": "We know of no measured barrier or rate that is surely this defect's, so these values are unchecked.", "cell": {"atoms": "In24 Ga24 Zn24 O96", "side_Å": 13.71, "film's_density_g/cm³": 4.75}, "site": "cell 4, site 97, an O that was chosen at random, apart from its cell's others", "charges": [{"charge": "−1", "start": {"it_is": "a fluoride ion", "its_anions": [{"atom": "F", "its_metals_(and_how_many_O_each_has)": "In at 2.10 Å (4 O), In at 2.23 Å (4 O)", "Bader_charge_e": -0.78}]}, "search": "42 relaxations at neighbouring places, 45 NEBs and 56 saddles, some of which may be the same", "hops": [{"hop": "F moves to another place", "its_move_Å": 2.33, "its_metals": {"kept": "none", "lost": "In2", "gained": "InGa"}, "saddles_on_the_way": 2, "film's_change": {"furthest_move": "F by 2.33 Å", "move_over_0.5_Å": "1 F, 6 O, 3 In and 1 Zn", "bonds_broken": "2 In–O and 1 Zn–O", "bonds_made": "4 In–O and 1 Zn–O"}, "saddle": {"its_unstable_mode_moves_most": "F", "its_anions": [{"atom": "F", "its_metals_(and_how_many_O_each_has)": "In at 2.16 Å (4 O), Ga at 2.24 Å (4 O)", "Bader_charge_e": -0.8}], "atoms_within_3.5_Å_of_the_moving_F_xyz": "F 0.00 0.00 0.00; In 0.75 1.07 -1.71; Ga -0.90 -2.02 -0.34; O -2.31 -1.00 -0.87; O 0.87 -2.55 -0.15; O 2.54 0.24 -1.18; Zn 2.25 -1.63 -1.18; In 0.66 0.29 2.98; O -0.76 2.53 -1.66; O -1.44 -2.36 1.46; O 2.18 1.33 2.14; Ga 1.83 -2.51 1.47", "imaginary_wavenumber_cm⁻¹": 81}, "end": {"it_is": "a fluoride ion", "its_anions": [{"atom": "F", "its_metals_(and_how_many_O_each_has)": "Ga at 1.96 Å (4 O), In at 2.15 Å (4 O)", "Bader_charge_e": -0.8}]}, "end_over_the_start_eV": {"r²SCAN": 0.86, "HSE06": 1.06, "DD-PBE0": 1.05, "HISS": 1.1, "HSE06, relaxed": 1.07}, "barrier_eV": {"r²SCAN": 1.07, "HSE06": 1.3, "DD-PBE0": 1.32, "HISS": 1.37, "HSE06, relaxed": 1.3}, "barrier's_range_across_methods": {"eV": 0.3, "percent_of_their_mean": 23}, "zero-point_change_eV": -0.01, "rates": {"100 °C": {"prefactor_THz": 1.7, "log10_of_the_rate_per_second": {"r²SCAN": -2.3, "HSE06": -5.3, "DD-PBE0": -5.6, "HISS": -6.3, "HSE06, relaxed": -5.4}, "range_in_decades": 4.0}, "250 °C": {"prefactor_THz": 1.6, "log10_of_the_rate_per_second": {"r²SCAN": 1.9, "HSE06": -0.3, "DD-PBE0": -0.5, "HISS": -1.0, "HSE06, relaxed": -0.4}, "range_in_decades": 2.9}, "400 °C": {"prefactor_THz": 1.5, "log10_of_the_rate_per_second": {"r²SCAN": 4.2, "HSE06": 2.5, "DD-PBE0": 2.3, "HISS": 1.9, "HSE06, relaxed": 2.4}, "range_in_decades": 2.2}}}, {"hop": "F moves to another place", "its_move_Å": 4.59, "its_metals": {"kept": "none", "lost": "In2", "gained": "GaZn"}, "saddles_on_the_way": 3, "film's_change": {"furthest_move": "F by 4.59 Å", "move_over_0.5_Å": "1 F, 1 Zn, 3 O and 4 In", "bonds_broken": "2 In–O and 2 Zn–O", "bonds_made": "3 In–O"}, "saddle": {"its_unstable_mode_moves_most": "F", "its_anions": [{"atom": "F", "its_metals_(and_how_many_O_each_has)": "Zn at 1.86 Å (2 O), Zn at 2.47 Å (4 O)", "Bader_charge_e": -0.77}], "atoms_within_3.5_Å_of_the_moving_F_xyz": "F 0.00 0.00 0.00; Zn 1.04 0.16 1.53; Zn -0.06 -2.43 0.45; O 0.69 -2.16 -1.44; In 2.45 -0.87 -0.84; O 2.58 0.73 0.54; O -1.05 -1.64 2.07; O -2.27 -1.63 -0.51; Ga -2.56 -0.99 1.19; O 1.89 -2.29 0.95; In -1.11 -1.79 -2.44; O -2.86 0.85 1.29", "imaginary_wavenumber_cm⁻¹": 73}, "end": {"it_is": "a fluoride ion", "its_anions": [{"atom": "F", "its_metals_(and_how_many_O_each_has)": "Zn at 1.83 Å (2 O), Ga at 2.21 Å (4 O)", "Bader_charge_e": -0.77}]}, "end_over_the_start_eV": {"r²SCAN": 0.98, "HSE06": 1.11, "DD-PBE0": 1.14, "HISS": 1.16}, "barrier_eV": {"r²SCAN": 1.25, "HSE06": 1.48, "DD-PBE0": 1.56, "HISS": 1.63, "HSE06, relaxed": 1.49}, "barrier's_range_across_methods": {"eV": 0.38, "percent_of_their_mean": 26}, "zero-point_change_eV": -0.06, "rates": {"100 °C": {"prefactor_THz": 28.0, "log10_of_the_rate_per_second": {"r²SCAN": -3.4, "HSE06": -6.6, "DD-PBE0": -7.6, "HISS": -8.5, "HSE06, relaxed": -6.7}, "range_in_decades": 5.1}, "250 °C": {"prefactor_THz": 23.0, "log10_of_the_rate_per_second": {"r²SCAN": 1.3, "HSE06": -0.9, "DD-PBE0": -1.6, "HISS": -2.3, "HSE06, relaxed": -1.0}, "range_in_decades": 3.7}, "400 °C": {"prefactor_THz": 21.0, "log10_of_the_rate_per_second": {"r²SCAN": 4.0, "HSE06": 2.2, "DD-PBE0": 1.7, "HISS": 1.1, "HSE06, relaxed": 2.2}, "range_in_decades": 2.8}}, "notes": ["At the end, relaxing in HSE06 led to another structure, with a move of 1.6 Å, so that has no value."]}], "barriers_of_the_other_hops_that_were_found,_in_r²SCAN_at_the_lower_cutoff_eV": [1.36, 1.44, 1.52, 2.0, 2.17], "notes": ["While its hops were searched, it settled 0.11 eV under the first search's lowest form, in r²SCAN, and they start from there.", "r²SCAN's search also met a minimum 0.12 eV under the start, with the defect 5.4 Å away and 6 of the atoms moved by over 0.5 Å."]}], "note_on_the_runs": "A run of rough relaxations has up to four, with the time of all and the steps of the longest.", "run_times": ["rough r²SCAN relaxations of a search, in our DFT code, 12 runs (169 atoms): 333 to 2,558 s each on 4 vCPUs (AMD EPYC, Intel Xeon).", "rough r²SCAN bands, with their saddles and descents, in our DFT code, 45 runs (169 atoms): 322 to 8,532 s each on 4 vCPUs (AMD EPYC, Intel Xeon).", "r²SCAN saddle search and single point, in our DFT code, 2 runs (169 atoms): 276 to 442 s each on 8 vCPUs (AMD EPYC, Intel Xeon).", "single points in HSE06, DD-PBE0, HISS, with the search for lower states, in our DFT code, 4 runs (169 atoms): 42 to 71 s each on one H100.", "HSE06 saddle search and single point, in our DFT code, 2 runs (169 atoms): 42 to 64 s each on one H100.", "r²SCAN relaxation and single point, in our DFT code, 2 runs (169 atoms): 290 to 318 s each on 8 vCPUs (Intel Xeon).", "HSE06 relaxation and single point, in our DFT code, 2 runs (169 atoms): 32 s each on one H100.", "the whole cell's rough r²SCAN force constants, by finite differences, in our DFT code, 4 runs (169 atoms): 243 to 285 s each on one H100.", "single points in r²SCAN, HSE06, DD-PBE0, HISS, with the search for lower states, in our DFT code, 2 runs (169 atoms): 47 s each on one H100."]}